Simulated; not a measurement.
{"formula": "FrInTe", "space_group": "Cmcm", "property": "relaxed structure and formation energy", "method": {"name": "r²SCAN+rVV10", "program": "dft", "known_error": "On compounds with a large volume per atom in our tests, it missed measured formation enthalpies by 0.06 eV per atom and volumes by 1.7% on average."}, "notes": ["A learned potential took the relaxation's first steps, and DFT finished it. No distortion of lower symmetry was looked for, except any that an order of spins or orbitals brings, so the crystal may be unstable against one.", "The values with spin–orbit coupling rest on a further run, with no atom moved. All the others leave it out.", "The hull is built from a list of measured and predicted phases of these elements, in the same method. Most of those were relaxed by a learned potential and then loosely by DFT, which in a few left the potential's cell as it was.", "The formation energy is relative to bcc Fr (a calculated form, as the solid has never been made), fcc In and trigonal Te.", "Our list of phases has no other structure of this formula, so none was compared.", "Nearly all the compounds of Fr from which the hull is built are copies of like elements' compounds, so a missing competing phase is likelier than usual.", "Francium has no stable isotope, so this crystal is radioactive."], "caution": "Some of these results are doubtful; see the notes after them.", "structure": {"cell": {"a": 4.568, "b": 20.07, "c": 5.581}, "sites": [["Fr", "4c", 0, 0.1797, 0.25], ["In", "4c", 0, 0.9754, 0.25], ["Te", "4c", 0, 0.3805, 0.25]], "relaxed_in": "r²SCAN+rVV10", "before_relaxation": {"source": "a guess, made by putting other elements into another crystal's structure, with its cell estimated from like compounds, by learned potentials and a fit to DFT's volumes", "space_group": "Cmcm", "cell": {"a": 4.613, "b": 20.04, "c": 5.686}, "sites": [["Fr", "4c", 0, 0.1768, 0.25], ["In", "4c", 0, 0.9729, 0.25], ["Te", "4c", 0, 0.3762, 0.25]]}}, "values": {"formation_energy_eV_per_atom": -0.788, "energy_above_hull_meV_per_atom": 47, "band_gap_eV": 0.0, "states_at_fermi_level_per_eV_per_atom": 0.04, "unenhanced_sommerfeld_coefficient_mJ_per_K2_per_mol_of_atoms": 0.09, "density_g_per_cm3": 6.04, "volume_Å3_per_atom": 42.64, "magnetic_order": "none", "formation_energy_with_spin_orbit_eV_per_atom": -0.791, "band_gap_with_spin_orbit_eV": 0.0, "states_at_fermi_level_with_spin_orbit_per_eV_per_atom": 0.04, "dimensions_of_bonding": 3, "is_polar": false, "nearest_neighbours_Å": {"In–In": 2.96, "In–Te": 2.97, "Fr–Te": 3.8}, "neighbours": {"Fr": "5 Te (4 at 3.80 and 1 at 4.03 Å) [FrTe₅ square pyramid]", "In": "2 In at 2.96 Å and 2 Te at 2.97 Å", "Te": "2 In at 2.97 Å (100° apart) and 5 Fr (4 at 3.80 and 1 at 4.03 Å)"}, "lowest_mixture_of_other_formulas": [{"formula": "Fr3InTe3", "space_group": "P2_1/c", "share_of_atoms": 0.778, "formation_energy_eV_per_atom": -1.073, "structure_is_by_analogy": true}, {"formula": "In", "share_of_atoms": 0.222}], "energy_above_that_mixture_meV_per_atom": 47}, "notes_on_the_results": {"notes": ["The states at the Fermi level are averaged over about 0.1 eV. Its bands overlap so little that this average may be what gives it most of them, so they and the Sommerfeld coefficient are only rough.", "The relaxed crystal is itself among the listed phases, one built by analogy with a form of CsInTe.", "No moments survive from a start with parallel spins.", "It has no gap, as the valence and conduction bands overlap, by at least 0.13 eV.", "With spin–orbit coupling it has no gap, as the valence and conduction bands overlap by at least 0.06 eV. Without it there is none, as they overlap by at least 0.13 eV. The two overlaps come from different k-points, so a change in them needn't all be the coupling's.", "Its bands, in r²SCAN+rVV10, touch or overlap only slightly, and that functional can close a real gap."]}, "run_times": {"relaxation_and_ground_state": ["The learned potential PET-MAD, first guess at the structure, which DFT may not use (6 atoms): 11 s on 4 vCPUs (Intel Xeon).", "r²SCAN+rVV10 single point, 3 runs (6 atoms): from 31 s (189 k-points, light settings) to 79 s (189 k-points, spin-polarised, light settings) on 4 vCPUs (Intel Xeon), summing to 2.7 min.", "r²SCAN+rVV10 relaxation, 2 runs (6 atoms): 70 s (384 k-points, 5 steps) and 72 s (189 k-points, 7 steps) on 16 vCPUs (Intel Xeon).", "r²SCAN+rVV10 single point with band energies, 2 runs (6 atoms, 216 k-points): 27 s (bands at 190 k-points) and 34 s (bands at 531 k-points) on 16 vCPUs (Intel Xeon).", "r²SCAN+rVV10 single point with band energies, 2 runs (6 atoms, 216 k-points): 58 s (bands at 20 k-points) and 68 s (bands at 36 k-points) on 4 vCPUs (Intel Xeon).", "r²SCAN+rVV10 single point with density of states (6 atoms, 100 k-points, 800-point k-mesh for the density of states): 14 s on 16 vCPUs (Intel Xeon).", "r²SCAN+rVV10+SOC single point with density of states (6 atoms, 100 k-points, 800-point k-mesh for the density of states): 4.1 min on 16 vCPUs (Intel Xeon).", "r²SCAN+rVV10+SOC single point with band energies (6 atoms, 100 k-points, bands at 12 k-points): 61 s on 16 vCPUs (Intel Xeon).", "Together these used 2.7 vCPU-hours."]}}